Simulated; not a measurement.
{"series": "Pairs of C on a site of O with a defect on a site of O in monoclinic ZrO2, at the charge -2", "what_changes": "the partner", "about": "These values are gathered from the members' own records, and the series may have further members that aren't given here. A pair of members is compared in the methods that have both. The methods disagree on it if two put it in opposite orders, each by more than any stated margin, and it's otherwise too close to tell if one is within that margin. Signs are counted likewise. A percentage is null where the mean size is within the margin. Agreement between methods doesn't show that they're right.", "quantities": [{"quantity": "the relaxation volume with the Fermi level tied to the valence band's edge, in Å³", "methods_and_checks": ["Plane-wave PAW DFT, from supercells' stresses, with each method on its own lattice. Against measurements, and as a share of their mean size, HSE06 missed the volumes of 12 dopants in Si, Ge, GaAs and diamond by 20% on average, the pressure shifts of 16 levels in Si, Ge, GaAs and InP by 19%, and the traceless dipoles of 6 defects in Si and diamond by 26%, with every clear sign right. Most of those levels' shifts are largely the band's own. No other host was checked, and so no oxide or nitride."], "members": [{"member": "Cl on a site of O", "HSE06": 11.3, "DD-r²SCAN": 12.5, "r²SCAN": 12.3}, {"member": "a vacancy of O", "HSE06": 5.8, "DD-r²SCAN": 8.9, "r²SCAN": 8.5}], "agreement": {"margin": 0.7, "all methods": {"on_each_member's_sign": {"agree": 2, "disagree": 0}, "on_each_pair's_order": {"agree": 1, "disagree": 0}}, "DD-r²SCAN against HSE06": {"on_each_member's_sign": {"agree": 2, "disagree": 0}, "on_each_pair's_order": {"agree": 1, "disagree": 0}, "mean_difference": 2.15, "mean_absolute_difference_as_percent_of_the_mean_size": 25.1, "mean_absolute_difference_in_changes_between_members_as_percent_of_their_mean_size": 34.5}, "r²SCAN against HSE06": {"on_each_member's_sign": {"agree": 2, "disagree": 0}, "on_each_pair's_order": {"agree": 1, "disagree": 0}, "mean_difference": 1.85, "mean_absolute_difference_as_percent_of_the_mean_size": 21.6, "mean_absolute_difference_in_changes_between_members_as_percent_of_their_mean_size": 30.9}}}]}